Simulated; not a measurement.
{"series": "Adsorption of AlMe2Cl on fluorinated crystalline oxides, beyond DFT", "what_changes": "the oxide", "about": "These values are gathered from the members' own records, and the series may have further members that aren't given here. A pair of members is compared in the methods that have both. The methods disagree on it if two put it in opposite orders, each by more than any stated margin, and it's otherwise too close to tell if one is within that margin. Signs are counted likewise. A percentage is null where the mean size is within the margin. Agreement between methods doesn't show that they're right.", "quantities": [{"quantity": "adsorption energy, in eV", "methods_and_checks": ["Plane-wave PAW DFT, with one adsorbate in a periodic slab's cell. A learned potential proposed the poses, r²SCAN+rVV10 relaxed the best, and the other functionals took its lowest structure, which they relaxed again on metals and left as it was elsewhere, so another form may be lower in them. Each value is for the lowest structure found in which the adsorbate stays whole, counted from the clean slab and the free adsorbate, and is negative for binding. A member that reacted in every start, or in effect in its lowest structure, is missing. Reactions weren't searched for and no barrier was calculated, so a member with no remark on a lower product may be only metastable too. Members can also differ in their cell, as each one's coverage shows, and unlike surfaces in their slab's thickness and in how fully they're ended. The methods beyond DFT are single points on r²SCAN+rVV10's structures. The RPA takes the whole slab and PBEsol's orbitals, and rSE adds renormalised single excitations. A CCSD(T)-corrected value is RPA+rSE's on the slab, or failing that r²SCAN+rVV10's, plus CCSD(T)'s difference from it on a capped cluster."], "members": [{"member": "fluorinated α-Al₂O₃(0001), with 15.3 bridging F per nm²", "note": "0.7 per nm²; no bond to the surface; counted from the monomer, though its vapour can be largely dimers; in r²SCAN+rVV10 its class is unchecked against measurements; in RPA+rSE its class is unchecked against measurements", "RPA+rSE": -0.35, "RPA": -0.25, "r²SCAN+rVV10": -0.42, "rev-vdW-DF2": -0.35, "RPBE-D3": -0.38, "HSE06-D3": -0.52, "ωB97M-V": -0.45}, {"member": "α-cristobalite SiO₂(101) with 4.9 F per nm²", "note": "0.6 per nm²; Al bonded to the surface's F at 2.12 Å; counted from the monomer, though its vapour can be largely dimers; in r²SCAN+rVV10 its class is unchecked against measurements; in CCSD(T) its class is unchecked against measurements", "CCSD(T)-corrected": -0.54, "RPA+rSE": -0.56, "RPA": -0.44, "r²SCAN+rVV10": -0.64, "rev-vdW-DF2": -0.49, "RPBE-D3": -0.44, "HSE06-D3": -0.65, "ωB97M-V": -0.64}, {"member": "fluorinated anatase TiO₂(101), with 5.2 terminal F and 5.2 bridging F per nm²", "note": "0.9 per nm²; Cl bonded to the surface's Ti at 2.37 Å, with 1 Ti–F bond of the slab opened; counted from the monomer, though its vapour can be largely dimers; in r²SCAN+rVV10 its class is unchecked against measurements; in RPA+rSE its class is unchecked against measurements", "RPA+rSE": -1.0, "RPA": -0.7, "r²SCAN+rVV10": -0.86, "rev-vdW-DF2": -0.64, "RPBE-D3": -0.54, "HSE06-D3": -0.81, "ωB97M-V": -0.76}, {"member": "fluorinated wurtzite ZnO(10-10), with 11.9 F per nm²", "note": "0.7 per nm²; Al bonded to the surface's F at 1.77 Å, with 1 Zn–F bond of the slab opened; counted from a metastable form of the clean slab; counted from the monomer, though its vapour can be largely dimers; the search also met a lower product of a reaction, at -2.41 eV in r²SCAN+rVV10; in r²SCAN+rVV10 its class is unchecked against measurements; in RPA+rSE its class is unchecked against measurements", "RPA+rSE": -1.87, "RPA": -1.65, "r²SCAN+rVV10": -2.05, "rev-vdW-DF2": -1.69, "RPBE-D3": -1.57, "HSE06-D3": -1.95, "ωB97M-V": -1.99}, {"member": "fluorinated β-Ga₂O₃(010), with 2.9 terminal F and 8.7 bridging F per nm²", "note": "0.7 per nm²; Al bonded to the surface's F at 1.72 Å; counted from a metastable form of the clean slab; counted from the monomer, though its vapour can be largely dimers; the search also met a lower product of a reaction, at -3.58 eV in r²SCAN+rVV10; in r²SCAN+rVV10 its class is unchecked against measurements; in RPA+rSE its class is unchecked against measurements", "RPA+rSE": -2.17, "RPA": -2.01, "r²SCAN+rVV10": -2.44, "rev-vdW-DF2": -2.03, "RPBE-D3": -1.69, "HSE06-D3": -2.3, "ωB97M-V": -2.34}, {"member": "fluorinated bixbyite Y₂O₃(111), with 3.1 bridging F per nm²", "note": "0.5 per nm²; Cl bonded to the surface's Y at 2.80 Å; counted from the monomer, though its vapour can be largely dimers; in r²SCAN+rVV10 its class is unchecked against measurements; in RPA+rSE its class is unchecked against measurements", "RPA+rSE": -2.89, "RPA": -2.77, "r²SCAN+rVV10": -3.03, "rev-vdW-DF2": -2.64, "RPBE-D3": -2.5, "HSE06-D3": -3.2, "ωB97M-V": -3.07}, {"member": "fluorinated monoclinic ZrO₂(-111), with 18.0 F per nm²", "note": "0.8 per nm²; Cl bonded to the surface's Zr at 2.69 Å, with 1 Zr–F bond of the slab opened; counted from a metastable form of the clean slab; counted from the monomer, though its vapour can be largely dimers; the search also met a lower product of a reaction, at -1.57 eV in r²SCAN+rVV10; in r²SCAN+rVV10 its class is unchecked against measurements; in RPA+rSE its class is unchecked against measurements", "RPA+rSE": -1.39, "RPA": -1.3, "r²SCAN+rVV10": -1.45, "rev-vdW-DF2": -1.19, "RPBE-D3": -0.98, "HSE06-D3": -1.6, "ωB97M-V": -1.49}, {"member": "fluorinated bixbyite In₂O₃(111), with 3.4 bridging F per nm²", "note": "0.6 per nm²; Al bonded to the surface's O at 1.84 Å; counted from the monomer, though its vapour can be largely dimers; the search also met a lower product of a reaction, at -3.01 eV in r²SCAN+rVV10; in r²SCAN+rVV10 its class is unchecked against measurements; in RPA+rSE its class is unchecked against measurements", "RPA+rSE": -2.26, "RPA": -2.07, "r²SCAN+rVV10": -2.45, "rev-vdW-DF2": -2.03, "RPBE-D3": -1.82, "HSE06-D3": -2.5, "ωB97M-V": -2.45}, {"member": "fluorinated monoclinic HfO₂(-111), with 18.3 F per nm²", "note": "0.8 per nm²; Cl bonded to the surface's Hf at 2.66 Å, with 1 Hf–F bond of the slab opened; counted from a metastable form of the clean slab; counted from the monomer, though its vapour can be largely dimers; in r²SCAN+rVV10 its class is unchecked against measurements; in RPA+rSE its class is unchecked against measurements", "RPA+rSE": -1.4, "RPA": -1.32, "r²SCAN+rVV10": -1.47, "rev-vdW-DF2": -1.16, "RPBE-D3": -0.92, "HSE06-D3": -1.58, "ωB97M-V": -1.49}], "agreement": {"margin": 0.05, "all methods": {"on_each_member's_sign": {"agree": 9, "disagree": 0}, "on_each_pair's_order": {"agree": 34, "disagree": 0, "too_close_to_tell": 2}}, "RPA against RPA+rSE": {"on_each_member's_sign": {"agree": 9, "disagree": 0}, "on_each_pair's_order": {"agree": 35, "disagree": 0, "too_close_to_tell": 1}, "mean_difference": 0.153, "mean_absolute_difference_as_percent_of_the_mean_size": 9.9, "mean_absolute_difference_in_changes_between_members_as_percent_of_their_mean_size": 8.2}, "r²SCAN+rVV10 against RPA+rSE": {"on_each_member's_sign": {"agree": 9, "disagree": 0}, "on_each_pair's_order": {"agree": 34, "disagree": 0, "too_close_to_tell": 2}, "mean_difference": -0.102, "mean_absolute_difference_as_percent_of_the_mean_size": 8.6, "mean_absolute_difference_in_changes_between_members_as_percent_of_their_mean_size": 12.8}, "rev-vdW-DF2 against RPA+rSE": {"on_each_member's_sign": {"agree": 9, "disagree": 0}, "on_each_pair's_order": {"agree": 34, "disagree": 0, "too_close_to_tell": 2}, "mean_difference": 0.186, "mean_absolute_difference_as_percent_of_the_mean_size": 12.0, "mean_absolute_difference_in_changes_between_members_as_percent_of_their_mean_size": 12.3}, "RPBE-D3 against RPA+rSE": {"on_each_member's_sign": {"agree": 9, "disagree": 0}, "on_each_pair's_order": {"agree": 35, "disagree": 0, "too_close_to_tell": 1}, "mean_difference": 0.339, "mean_absolute_difference_as_percent_of_the_mean_size": 22.4, "mean_absolute_difference_in_changes_between_members_as_percent_of_their_mean_size": 19.3}, "HSE06-D3 against RPA+rSE": {"on_each_member's_sign": {"agree": 9, "disagree": 0}, "on_each_pair's_order": {"agree": 35, "disagree": 0, "too_close_to_tell": 1}, "mean_difference": -0.136, "mean_absolute_difference_as_percent_of_the_mean_size": 11.5, "mean_absolute_difference_in_changes_between_members_as_percent_of_their_mean_size": 15.3}, "ωB97M-V against RPA+rSE": {"on_each_member's_sign": {"agree": 9, "disagree": 0}, "on_each_pair's_order": {"agree": 35, "disagree": 0, "too_close_to_tell": 1}, "mean_difference": -0.0878, "mean_absolute_difference_as_percent_of_the_mean_size": 9.1, "mean_absolute_difference_in_changes_between_members_as_percent_of_their_mean_size": 12.2}}}]}